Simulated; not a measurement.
{"series": "Single impacts of Ar on a rearranged form of amorphous SiO₂ with F, along the normal, aimed at point 2 of an evenly scattered sequence", "what_changes": "the impact's energy", "about": "These values are gathered from the members' own records, and the series may have further members that aren't given here. A pair of members is compared in the methods that have both. The methods disagree on it if two put it in opposite orders, each by more than any stated margin, and it's otherwise too close to tell if one is within that margin. Signs are counted likewise. A percentage is null where the mean size is within the margin. Agreement between methods doesn't show that they're right.", "quantities": [{"quantity": "the projectile's greatest depth beneath the host's highest atom, in Å", "methods_and_checks": ["Each value is from one trajectory of a neutral atom into a slab at rest, by Born–Oppenheimer dynamics in VASP in the functional that is named. It hasn't been checked against measurements."], "members": [{"member": "25 eV", "note": "Its own record lists a doubt.", "r²SCAN": 4.1}, {"member": "50 eV", "note": "Its own record lists a doubt.", "r²SCAN": 5.19}]}, {"quantity": "the greatest kinetic energy of any of the slab's atoms, in eV", "methods_and_checks": ["Each value is from one trajectory of a neutral atom into a slab at rest, by Born–Oppenheimer dynamics in VASP in the functional that is named. It hasn't been checked against measurements."], "members": [{"member": "25 eV", "note": "Its own record lists a doubt.", "r²SCAN": 7.1}, {"member": "50 eV", "note": "Its own record lists a doubt.", "r²SCAN": 14.1}]}, {"quantity": "the potential energy at the step with the greatest force on the projectile, in eV", "methods_and_checks": ["Single points in VASP on structures from one r²SCAN trajectory for each member, counted from the slab at rest and the projectile far away. All the methods share those structures, and what an impact leaves is partly chance, so their agreement doesn't make a jump between members a trend. No such energy has been checked against a measurement."], "members": [{"member": "25 eV", "note": "Its own record lists a doubt.", "r²SCAN": 8.11, "r²SCAN+rVV10": 8.04, "PBEsol": 7.75, "RPBE": 8.4}, {"member": "50 eV", "note": "Its own record lists a doubt.", "r²SCAN": 13.89, "r²SCAN+rVV10": 13.82, "PBEsol": 13.34, "RPBE": 14.16}], "agreement": {"margin": 0.2, "all methods": {"on_each_member's_sign": {"agree": 2, "disagree": 0}, "on_each_pair's_order": {"agree": 1, "disagree": 0}}, "r²SCAN+rVV10 against r²SCAN": {"on_each_member's_sign": {"agree": 2, "disagree": 0}, "on_each_pair's_order": {"agree": 1, "disagree": 0}, "mean_difference": -0.07, "mean_absolute_difference_as_percent_of_the_mean_size": 0.6, "mean_absolute_difference_in_changes_between_members_as_percent_of_their_mean_size": 0.0}, "PBEsol against r²SCAN": {"on_each_member's_sign": {"agree": 2, "disagree": 0}, "on_each_pair's_order": {"agree": 1, "disagree": 0}, "mean_difference": -0.455, "mean_absolute_difference_as_percent_of_the_mean_size": 4.1, "mean_absolute_difference_in_changes_between_members_as_percent_of_their_mean_size": 3.3}, "RPBE against r²SCAN": {"on_each_member's_sign": {"agree": 2, "disagree": 0}, "on_each_pair's_order": {"agree": 1, "disagree": 0}, "mean_difference": 0.28, "mean_absolute_difference_as_percent_of_the_mean_size": 2.5, "mean_absolute_difference_in_changes_between_members_as_percent_of_their_mean_size": 0.3}}}, {"quantity": "the lasting energy of the relaxed slab and of all that left it, in eV", "methods_and_checks": ["Single points in VASP on structures from one r²SCAN trajectory for each member, counted from the slab at rest and the projectile far away. All the methods share those structures, and what an impact leaves is partly chance, so their agreement doesn't make a jump between members a trend. No such energy has been checked against a measurement. The periodic cells are small, which can change what leaves and the damage. Such cells were tested against much larger ones with Ar, on a learned potential. Where either cell lost an atom off its top, both lost as many in about 70%. The counts of broken bonds differed by 28% of their mean. Bonds are judged by distance."], "members": [{"member": "25 eV", "note": "Its own record lists a doubt.", "r²SCAN": 2.88, "r²SCAN+rVV10": 2.87, "PBEsol": 2.65, "RPBE": 2.72}, {"member": "50 eV", "note": "Its own record lists a doubt.", "r²SCAN": 2.98, "r²SCAN+rVV10": 2.96, "PBEsol": 2.96, "RPBE": 2.54}], "agreement": {"margin": 0.3, "all methods": {"on_each_member's_sign": {"agree": 2, "disagree": 0}, "on_each_pair's_order": {"agree": 0, "disagree": 0, "too_close_to_tell": 1}}, "r²SCAN+rVV10 against r²SCAN": {"on_each_member's_sign": {"agree": 2, "disagree": 0}, "on_each_pair's_order": {"agree": 0, "disagree": 0, "too_close_to_tell": 1}, "mean_difference": -0.015, "mean_absolute_difference_as_percent_of_the_mean_size": 0.5, "mean_absolute_difference_in_changes_between_members_as_percent_of_their_mean_size": null}, "PBEsol against r²SCAN": {"on_each_member's_sign": {"agree": 2, "disagree": 0}, "on_each_pair's_order": {"agree": 0, "disagree": 0, "too_close_to_tell": 1}, "mean_difference": -0.125, "mean_absolute_difference_as_percent_of_the_mean_size": 4.3, "mean_absolute_difference_in_changes_between_members_as_percent_of_their_mean_size": null}, "RPBE against r²SCAN": {"on_each_member's_sign": {"agree": 2, "disagree": 0}, "on_each_pair's_order": {"agree": 0, "disagree": 0, "too_close_to_tell": 1}, "mean_difference": -0.3, "mean_absolute_difference_as_percent_of_the_mean_size": 10.2, "mean_absolute_difference_in_changes_between_members_as_percent_of_their_mean_size": null}}}]}